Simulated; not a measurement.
{"material": "Pm-3m ZrIr₃(100) on Fm-3m LiF(100)", "family": "metals on semiconductors and insulators", "design": {"substrate": "LiF", "film": "ZrIr3", "fit": 1}, "method": "One abrupt interface between two stoichiometric slabs in vacuum, at 0 K, with the film strained to the substrate. Indices are on the axes of each space group's standard setting. Each crystal was relaxed beforehand in r²SCAN+rVV10 in VASP. The learned potential PET-MAD ranked its faces and endings, and with D3 chose the arrangement, and but for magnetic metals and some other magnets set the film's thinning and inner displacements and each slab's far face, which DFT holds as they are. r²SCAN+rVV10 in our DFT code (PAW, 480 eV, dipole correction) relaxed up to 6 Å on each side of the interface, and the same atoms of each slab alone, for up to three pairs of endings. The values are those of the pair with the highest work of separation less the cost of its two cuts, which is the potential's less what the bare slabs gain in DFT. Band edges are those of the unstrained bulk crystals in HSE06, plus any spin–orbit shift from r²SCAN in VASP, lined up by the atoms' potentials in each slab's middle, and followed to the interface along any field there.", "check_against_measurements": {"summary": "The barriers were compared with published measurements on 249 pairs, whatever face was measured and with a pair's two barriers related by its measured gap, and were 0.45 eV off for electrons and 0.53 for holes (root mean square), with the largest misses on wide gaps. Their differences between two substrates under one metal beat predicting none, though for electrons only narrowly without the gaps of over 5 eV, but those between two metals on one substrate didn't: they were 0.44 eV off against 0.38, though 70% of those measured at 0.2 eV or more had the right sign. The works were compared with those of 62 pairs, mostly from liquid drops on ceramics or glass and then raised by 28% (the median by which the solid metals' calculated surface energies exceed their liquids' measured surface tensions), and were 0.76 J/m² too high on average, most of all on nitrides, SiC and diamond, and their differences were worse than predicting none (1.04 against 0.54 J/m²). The dipole is unchecked. Where two metals' barriers were calculated to differ by 0.65 eV or more, the measured difference was typically a third of that, so a ranking of metals is the calculation's, and may not hold in real contacts. The 25 electron barriers that were calculated at 0.6 eV or less, with 1.5 eV or more for holes, were 0.5 eV too low on average. About a fifth of the library was added after this comparison: most of its magnets, ordered alloys and semimetals, every crystal of over 24 atoms, and those with Pr, Nd or a noble gas. Eleven electron barriers with those metals, seven of them Cr's, were then 0.77 eV off, or 0.43 without Cr on BN, which was 2.2 eV too low. Three more were stopped unfinished.", "properties": {"electron barrier": {"bar": "missed, with an error in a change of substrate of 0.63 eV, against a bar of 0.40 and 1.31 for predicting no change", "least_change_taken_as_resolved": "0.65 eV"}, "hole barrier": {"bar": "missed, with an error in a change of substrate of 0.80 eV, against a bar of 0.40 and 1.71 for predicting no change", "least_change_taken_as_resolved": "0.8 eV"}}, "failed": {"a barrier's change between two metals on one substrate": "an error of 0.44 eV, against a bar of 0.40 and 0.38 for predicting no change", "work of separation": "an error in a change of 1.04 J/m², against a bar of 0.45 and 0.54 for predicting no change"}}, "known_limit": "Against measurements of liquid metals on crystals with a gap, this method's works of separation did worse than predicting no change. They are those of ideal, clean faces, and can be many times the measured ones, above all on diamond, SiC and nitrides. Our DFT code often warns that a k-mesh, which is shifted off Γ, lacks the crystal's symmetry. For 107 bulk crystals with that warning, the HSE06 gaps were within 0.1 eV of VASP's. Its effect on the slabs is untested.", "warnings": ["Nothing tests how far the two crystals would react in time, or whether this interface could be grown. Other faces, endings or oxygen contents can give very different values."], "substrate": {"formula": "LiF", "space_group": "Fm-3m", "lattice_lengths_A": [3.966, 3.966, 3.966], "face": "(100)", "cells_in_the_ending": 1, "outer_planes_before_relaxing": "LiF, LiF at 2.0 Å", "on_the_relaxed_bare_face": "each element's outermost atom lies at a depth of 0.0 Å for F and 0.1 Å for Li", "hse06_gap_eV": 11.85, "r2scan_rvv10_gap_without_spin_orbit_coupling_eV": 10.43, "spin_orbit_coupling_included": false, "bare_ionisation_energy_eV": 9.3, "bare_electron_affinity_eV": -2.55}, "film": {"formula": "ZrIr3", "space_group": "Pm-3m", "lattice_lengths_A": [3.943, 3.943, 3.943], "face": "(100)", "cells_in_the_ending": 1, "outer_planes_before_relaxing": "ZrIr, Ir₂ at 2.0 Å", "on_the_relaxed_bare_face": "each element's outermost atom lies at a depth of 0.0 Å for Zr and 0.0 Å for Ir", "note": "The lattice lengths are the unstrained crystal's, and the bare levels the strained film's.", "bare_work_function_eV": 4.76}, "fit": "1 cell of ZrIr₃(100) on 2 of LiF(100), with [001] along [001], in 15.7 Å² and 48 atoms; the film is strained by +0.6% and +0.6% in the plane and −0.4% along its normal", "values": {"electron_barrier_eV": 5.06, "hole_barrier_eV": 6.79, "work_of_separation_J_per_m2": 0.79, "shortest_distance_across_A": 2.41, "interface_dipole_eV": 2.25}, "standard_errors": {}, "definitions": {"electron_barrier_eV": "The substrate's conduction edge less the Fermi level.", "hole_barrier_eV": "The Fermi level less the substrate's valence edge.", "work_of_separation_J_per_m2": "The energy to part the interface into two relaxed slabs, with the film still strained.", "shortest_distance_across_A": "The shortest distance between an atom of the substrate and one of the film.", "interface_dipole_eV": "How far joining raises the film's levels against the substrate's, from where a common vacuum level puts them."}, "search": ["the learned potential PET-MAD, with D3's dispersion, relaxed 32 placings of 2 pairs of endings, and has a work of separation of 1.49 J/m² for this one", "LiF ends, before relaxing and in one cell of its face, in LiF, LiF at 2.0 Å", "ZrIr₃ ends, before relaxing and in one cell of its face, in ZrIr, Ir₂ at 2.0 Å"], "other_endings": ["in the same DFT with ZrIr₃ ending in Ir₂, ZrIr at 2.0 Å, which ranks 0.14 J/m² behind: electron barrier 6.09 eV, hole barrier 5.76 eV, dipole +1.61 eV and work of separation 0.67 J/m², with a bare work function of 5.15 eV for ZrIr₃ and Ir–F nearest across (its joined cell's furthest atom, of Ir, moved 0.09 Å)"], "bonding": "shortest distance across 2.41 Å (Zr–F, the film's atom first); contacts within 1.17 times their covalent radii and 0.7 Å of both atoms' shortest: Zr–F 6.4 per nm² at 2.41 Å", "structure": {"cell_A": [[2.805, 2.805, 0.0], [-2.805, 2.805, 0.0], [0.0, 0.0, 43.2]], "symbols": "Li F Li F Li F Li F Li F Li F Li F Li F Li F Li F Li F Li F Li F Li F Li F Li F Li F Li F Ir Ir Zr Ir Ir Ir Zr Ir Ir Ir Zr Ir", "substrate_atoms": 36, "positions_from_the_learned_potential_A": [[0.0, 5.61, 7.54], [-1.4, 4.21, 7.46], [-1.4, 4.21, 9.48], [-2.8, 2.8, 9.49], [0.0, 0.0, 11.48], [1.4, 1.4, 11.48], [1.4, 1.4, 13.46], [0.0, 0.0, 13.46], [0.0, 0.0, 15.44], [-1.4, 4.21, 15.44], [1.4, 1.4, 17.42], [0.0, 0.0, 17.42], [2.8, 2.81, 19.36], [1.4, 1.4, 19.44], [1.4, 1.4, 21.3], [-0.0, 0.0, 21.48], [-0.0, 0.0, 23.43], [1.4, 1.4, 23.76], [0.0, 2.8, 7.54], [-1.4, 1.4, 7.46], [-1.4, 1.4, 9.48], [0.0, 2.8, 9.49], [0.0, 2.8, 11.48], [-1.4, 1.4, 11.48], [-1.4, 1.4, 13.46], [0.0, 2.8, 13.46], [0.0, 2.8, 15.44], [-1.4, 1.4, 15.44], [-1.4, 1.4, 17.42], [0.0, 2.8, 17.42], [-0.0, 2.8, 19.36], [-1.4, 1.4, 19.45], [1.4, 4.21, 21.39], [-0.0, 2.81, 21.48], [-0.0, 2.81, 23.43], [-1.4, 1.41, 23.34], [-2.8, 2.81, 35.74], [0.0, 2.8, 35.74], [1.4, 1.41, 33.87], [-1.4, 1.4, 33.91], [0.0, 0.0, 31.92], [-0.0, 2.81, 31.92], [1.4, 1.41, 29.98], [-1.4, 1.4, 29.95], [-2.8, 2.8, 27.99], [0.0, 2.8, 27.99], [-1.4, 4.21, 26.02], [1.4, 4.2, 26.12]], "relaxed_positions_A": [[0.0, 5.61, 7.54], [-1.4, 4.21, 7.46], [-1.4, 4.21, 9.48], [-2.8, 2.8, 9.49], [0.0, 0.0, 11.48], [1.4, 1.4, 11.48], [1.4, 1.4, 13.46], [0.0, 0.0, 13.46], [0.0, 0.0, 15.44], [-1.4, 4.21, 15.44], [1.4, 1.4, 17.42], [0.0, 0.0, 17.42], [2.8, 2.8, 19.41], [1.4, 1.4, 19.41], [1.4, 1.4, 21.39], [-0.0, 0.0, 21.42], [-0.0, 0.0, 23.5], [1.4, 1.4, 23.68], [0.0, 2.8, 7.54], [-1.4, 1.4, 7.46], [-1.4, 1.4, 9.48], [0.0, 2.8, 9.49], [0.0, 2.8, 11.48], [-1.4, 1.4, 11.48], [-1.4, 1.4, 13.46], [0.0, 2.8, 13.46], [0.0, 2.8, 15.44], [-1.4, 1.4, 15.44], [-1.4, 1.4, 17.42], [0.0, 2.8, 17.42], [-0.0, 2.8, 19.41], [-1.4, 1.4, 19.41], [1.4, 4.21, 21.42], [-0.0, 2.81, 21.42], [-0.0, 2.8, 23.5], [-1.4, 1.4, 23.3], [-2.8, 2.8, 35.75], [0.0, 2.8, 35.75], [1.4, 1.4, 33.89], [-1.4, 1.4, 33.93], [0.0, -0.0, 31.93], [0.0, 2.8, 31.93], [1.4, 1.4, 29.99], [-1.4, 1.4, 29.99], [-2.8, 2.8, 28.01], [0.0, 2.8, 28.01], [-1.4, 4.21, 26.1], [1.4, 4.21, 26.14]], "largest_force_eV_per_A": 0.064}, "run_times": ["structure search with the learned potential PET-MAD and D3 (48 atoms): 134 s on 16 vCPUs (Intel Xeon).", "r²SCAN+rVV10 potentials and edges of a bulk crystal in our DFT code (2 atoms): 4 s on 16 vCPUs (AMD EPYC).", "HSE06 band edges of a bulk crystal in our DFT code (2 atoms): 4 s on 16 vCPUs (AMD EPYC).", "r²SCAN+rVV10 relaxation of a slab in our DFT code (48 atoms): 122 s on 16 vCPUs (AMD EPYC).", "r²SCAN+rVV10 single point of a slab in our DFT code, 5 runs (12 to 48 atoms): 8 to 54 s each on 16 vCPUs (AMD EPYC, Intel Xeon).", "r²SCAN+rVV10 relaxation of a slab in our DFT code, 4 runs (12 to 48 atoms): 23 to 69 s each on 16 vCPUs (AMD EPYC, Intel Xeon)."]}